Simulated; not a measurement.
{"series": "Reactions of Ti(CH3)Cl3 in the gas: exchange at Ti–CH3", "what_changes": "the other molecule", "about": "These values are gathered from the members' own records, and the series may have further members that aren't given here. A pair of members is compared in the methods that have both. The methods disagree on it if two put it in opposite orders, each by more than any stated margin, and it's otherwise too close to tell if one is within that margin. Signs are counted likewise. A percentage is null where the mean size is within the margin. Agreement between methods doesn't show that they're right.", "quantities": [{"quantity": "the reaction's enthalpy at 298 K, in kJ/mol", "methods_and_checks": ["Single points in def2-TZVPD in PySCF, on ωB97X-D3(BJ) structures (or in a few cases ωB97X-V's) that the learned potential OrbMol-v2 proposed, with harmonic thermal terms. Each is one reaction of free molecules in the gas, which was listed by rule, and the pair may react faster in another way. Against measurements on small molecules, ωB97M-V missed three of our five marks. Its reaction enthalpies are off by 7 kJ/mol on average (8%) in 27 cases with no transition metal, which passed, and by 20 (24%) in 14 with one, which missed. Its 16 rates of abstraction are off threefold on average, which passed. Its 12 other rates are off twentyfold, and their changes between like cases by 106%, which missed. The worst are its only two of transition metals: Ti(NMe2)4 with NH3 is ten million times too slow, for no known reason, and Fe(CO)4 with H2, which changes spin, 20,000 times too fast. Its 20 activation energies are off by 7 kJ/mol (42%), which missed. In that order CCSD(T), which lacks that Ti case, is off by 6%, 16%, elevenfold, eightfold and 21%. Four more cases have no calculated rate. Nearly all the rates are of silanes and germanes, and none is of Mo, W, Ru, Rh or Ir, nor of an exchange between centres, a silylation, an addition to an oxo or a transfer of O."], "members": [{"member": "Ti(CH3)Cl3 + (CH3)2NNH2 → Ti(CH3N(CH3)NH)Cl3 + CH4", "ωB97M-V": -161.6, "PW6B95-D3(BJ)": -169.9, "PBE0-D3(BJ)": -165.3, "r²SCAN-D4": -170.9}, {"member": "Ti(CH3)Cl3 + (CH3)3CNH2 → Ti((CH3)3CNH)Cl3 + CH4", "ωB97M-V": -116.3, "PW6B95-D3(BJ)": -124.4, "PBE0-D3(BJ)": -121.6, "r²SCAN-D4": -126.2}, {"member": "Ti(CH3)Cl3 + Al(C2H5)3 → Ti(C2H5)Cl3 + Al(C2H5)2(CH3)", "ωB97M-V": -13.9, "PW6B95-D3(BJ)": -15.2, "PBE0-D3(BJ)": -14.7, "r²SCAN-D4": -14.8}, {"member": "Ti(CH3)Cl3 + Al(N(CH3)2)3 → Ti(N(CH3)2)Cl3 + Al(N(CH3)2)2(CH3)", "note": "Its own record has doubts.", "ωB97M-V": -42.0, "PW6B95-D3(BJ)": -47.0, "PBE0-D3(BJ)": -50.5, "r²SCAN-D4": -51.9}, {"member": "Ti(CH3)Cl3 + AlCl3 → TiCl4 + Al(CH3)Cl2", "note": "Its own record has doubts.", "ωB97M-V": -10.4, "PW6B95-D3(BJ)": -19.1, "PBE0-D3(BJ)": -20.2, "r²SCAN-D4": -24.7}, {"member": "Ti(CH3)Cl3 + AlH(CH3)2 → TiHCl3 + Al(CH3)3", "note": "Its own record has doubts.", "ωB97M-V": 13.8, "PW6B95-D3(BJ)": 18.3, "PBE0-D3(BJ)": 18.8, "r²SCAN-D4": 21.3}, {"member": "Ti(CH3)Cl3 + AlH3 → TiHCl3 + AlH2(CH3)", "note": "Its own record has doubts.", "ωB97M-V": 13.2, "PW6B95-D3(BJ)": 17.2, "PBE0-D3(BJ)": 17.9, "r²SCAN-D4": 20.2}, {"member": "Ti(CH3)Cl3 + AlI3 → TiCl3I + Al(CH3)I2", "ωB97M-V": -5.2, "PW6B95-D3(BJ)": -15.8, "PBE0-D3(BJ)": -15.4, "r²SCAN-D4": -23.5}, {"member": "Ti(CH3)Cl3 + BCl3 → TiCl4 + BCl2CH3", "ωB97M-V": -88.2, "PW6B95-D3(BJ)": -95.7, "PBE0-D3(BJ)": -96.4, "r²SCAN-D4": -103.1}, {"member": "Ti(CH3)Cl3 + BH3 → TiHCl3 + BH2CH3", "note": "Its own record has doubts.", "ωB97M-V": 1.5, "PW6B95-D3(BJ)": 4.4, "PBE0-D3(BJ)": 3.7, "r²SCAN-D4": 7.6}, {"member": "Ti(CH3)Cl3 + CH3CH(CH3)OH → Ti(CH3CH(CH3)O)Cl3 + CH4", "ωB97M-V": -176.8, "PW6B95-D3(BJ)": -184.6, "PBE0-D3(BJ)": -180.4, "r²SCAN-D4": -191.6}, {"member": "Ti(CH3)Cl3 + CH3OH → Ti(CH3O)Cl3 + CH4", "ωB97M-V": -169.9, "PW6B95-D3(BJ)": -178.2, "PBE0-D3(BJ)": -173.2, "r²SCAN-D4": -185.3}, {"member": "Ti(CH3)Cl3 + H2O2 → Ti(OOH)Cl3 + CH4", "ωB97M-V": -159.4, "PW6B95-D3(BJ)": -166.5, "PBE0-D3(BJ)": -161.1, "r²SCAN-D4": -184.0}, {"member": "Ti(CH3)Cl3 + HCOOH → Ti(HCOO)Cl3 + CH4", "ωB97M-V": -130.0, "PW6B95-D3(BJ)": -138.1, "PBE0-D3(BJ)": -131.3, "r²SCAN-D4": -148.9}, {"member": "Ti(CH3)Cl3 + HCl → TiCl4 + CH4", "ωB97M-V": -147.7, "PW6B95-D3(BJ)": -160.3, "PBE0-D3(BJ)": -156.7, "r²SCAN-D4": -167.7}, {"member": "Ti(CH3)Cl3 + HI → TiCl3I + CH4", "ωB97M-V": -133.1, "PW6B95-D3(BJ)": -152.6, "PBE0-D3(BJ)": -149.2, "r²SCAN-D4": -156.9}, {"member": "Ti(CH3)Cl3 + HN(CH3)2 → Ti(N(CH3)2)Cl3 + CH4", "ωB97M-V": -123.7, "PW6B95-D3(BJ)": -131.7, "PBE0-D3(BJ)": -129.3, "r²SCAN-D4": -136.7}, {"member": "Ti(CH3)Cl3 + N2H4 → Ti(NH2NH)Cl3 + CH4", "ωB97M-V": -151.7, "PW6B95-D3(BJ)": -159.4, "PBE0-D3(BJ)": -156.1, "r²SCAN-D4": -164.0}, {"member": "Ti(CH3)Cl3 + Si2Cl6 → Ti(SiCl3)Cl3 + SiCl3CH3", "ωB97M-V": -27.2, "PW6B95-D3(BJ)": -23.8, "PBE0-D3(BJ)": -20.3, "r²SCAN-D4": -16.4}, {"member": "Ti(CH3)Cl3 + Si2H6 → Ti(SiH3)Cl3 + SiH3CH3", "note": "Its own record has doubts.", "ωB97M-V": -2.9, "PW6B95-D3(BJ)": 1.6, "PBE0-D3(BJ)": 6.3, "r²SCAN-D4": 12.3}, {"member": "Ti(CH3)Cl3 + Si2H6 → TiHCl3 + CH3SiH2SiH3", "ωB97M-V": 18.5, "PW6B95-D3(BJ)": 23.1, "PBE0-D3(BJ)": 22.7, "r²SCAN-D4": 27.3}, {"member": "Ti(CH3)Cl3 + SiCl4 → TiCl4 + SiCl3CH3", "ωB97M-V": -78.1, "PW6B95-D3(BJ)": -86.5, "PBE0-D3(BJ)": -88.3, "r²SCAN-D4": -94.5}, {"member": "Ti(CH3)Cl3 + SiH(CH3)3 → TiHCl3 + Si(CH3)4", "ωB97M-V": 10.7, "PW6B95-D3(BJ)": 17.4, "PBE0-D3(BJ)": 16.4, "r²SCAN-D4": 20.2}, {"member": "Ti(CH3)Cl3 + SiH2Cl2 → Ti(SiHCl2)Cl3 + CH4", "ωB97M-V": 0.0, "PW6B95-D3(BJ)": -7.5, "PBE0-D3(BJ)": -6.6, "r²SCAN-D4": 3.3}, {"member": "Ti(CH3)Cl3 + SiH2Cl2 → TiCl4 + SiH2ClCH3", "ωB97M-V": -60.5, "PW6B95-D3(BJ)": -69.2, "PBE0-D3(BJ)": -70.5, "r²SCAN-D4": -77.1}, {"member": "Ti(CH3)Cl3 + SiH2Cl2 → TiHCl3 + SiHCl2CH3", "ωB97M-V": -2.2, "PW6B95-D3(BJ)": 3.6, "PBE0-D3(BJ)": 2.8, "r²SCAN-D4": 6.4}, {"member": "Ti(CH3)Cl3 + SiH2I2 → TiCl3I + SiH2ICH3", "ωB97M-V": -64.8, "PW6B95-D3(BJ)": -76.0, "PBE0-D3(BJ)": -75.0, "r²SCAN-D4": -83.3}, {"member": "Ti(CH3)Cl3 + SiH3N(CH3)2 → Ti(N(CH3)2)Cl3 + SiH3CH3", "ωB97M-V": -72.1, "PW6B95-D3(BJ)": -79.2, "PBE0-D3(BJ)": -81.3, "r²SCAN-D4": -85.2}, {"member": "Ti(CH3)Cl3 + SiH4 → Ti(SiH3)Cl3 + CH4", "ωB97M-V": -1.2, "PW6B95-D3(BJ)": -6.1, "PBE0-D3(BJ)": -5.8, "r²SCAN-D4": 4.0}, {"member": "Ti(CH3)Cl3 + SiHCl3 → Ti(SiCl3)Cl3 + CH4", "ωB97M-V": -1.7, "PW6B95-D3(BJ)": -10.5, "PBE0-D3(BJ)": -9.7, "r²SCAN-D4": -0.2}, {"member": "Ti(CH3)Cl3 + Zn(C2H5)2 → Ti(C2H5)Cl3 + Zn(C2H5)(CH3)", "note": "Its own record has doubts.", "ωB97M-V": -17.1, "PW6B95-D3(BJ)": -17.6, "PBE0-D3(BJ)": -17.3, "r²SCAN-D4": -16.4}], "agreement": {"margin": 4.0, "all methods": {"on_each_member's_sign": {"agree": 25, "disagree": 0, "too_close_to_tell": 6}, "on_each_pair's_order": {"agree": 425, "disagree": 7, "too_close_to_tell": 33}}, "PW6B95-D3(BJ) against ωB97M-V": {"on_each_member's_sign": {"agree": 25, "disagree": 0, "too_close_to_tell": 6}, "on_each_pair's_order": {"agree": 433, "disagree": 0, "too_close_to_tell": 32}, "mean_difference": -4.82, "mean_absolute_difference_as_percent_of_the_mean_size": 11.0, "mean_absolute_difference_in_changes_between_members_as_percent_of_their_mean_size": 9.3}, "PBE0-D3(BJ) against ωB97M-V": {"on_each_member's_sign": {"agree": 25, "disagree": 0, "too_close_to_tell": 6}, "on_each_pair's_order": {"agree": 431, "disagree": 0, "too_close_to_tell": 34}, "mean_difference": -3.47, "mean_absolute_difference_as_percent_of_the_mean_size": 9.6, "mean_absolute_difference_in_changes_between_members_as_percent_of_their_mean_size": 9.6}, "r²SCAN-D4 against ωB97M-V": {"on_each_member's_sign": {"agree": 25, "disagree": 0, "too_close_to_tell": 6}, "on_each_pair's_order": {"agree": 427, "disagree": 6, "too_close_to_tell": 32}, "mean_difference": -6.47, "mean_absolute_difference_as_percent_of_the_mean_size": 18.3, "mean_absolute_difference_in_changes_between_members_as_percent_of_their_mean_size": 18.0}}}, {"quantity": "the enthalpy of the fastest path's highest saddle over the free reactants at 298 K, in kJ/mol", "methods_and_checks": ["Single points in def2-TZVPD in PySCF, on ωB97X-D3(BJ) structures (or in a few cases ωB97X-V's) that the learned potential OrbMol-v2 proposed, with harmonic thermal terms. Each is one reaction of free molecules in the gas, which was listed by rule, and the pair may react faster in another way. Against measurements on small molecules, ωB97M-V missed three of our five marks. Its reaction enthalpies are off by 7 kJ/mol on average (8%) in 27 cases with no transition metal, which passed, and by 20 (24%) in 14 with one, which missed. Its 16 rates of abstraction are off threefold on average, which passed. Its 12 other rates are off twentyfold, and their changes between like cases by 106%, which missed. The worst are its only two of transition metals: Ti(NMe2)4 with NH3 is ten million times too slow, for no known reason, and Fe(CO)4 with H2, which changes spin, 20,000 times too fast. Its 20 activation energies are off by 7 kJ/mol (42%), which missed. In that order CCSD(T), which lacks that Ti case, is off by 6%, 16%, elevenfold, eightfold and 21%. Four more cases have no calculated rate. Nearly all the rates are of silanes and germanes, and none is of Mo, W, Ru, Rh or Ir, nor of an exchange between centres, a silylation, an addition to an oxo or a transfer of O."], "members": [{"member": "Ti(CH3)Cl3 + (CH3)2NNH2 → Ti(CH3N(CH3)NH)Cl3 + CH4", "ωB97M-V": 41.7, "PW6B95-D3(BJ)": 33.3, "PBE0-D3(BJ)": 25.4, "r²SCAN-D4": 22.1}, {"member": "Ti(CH3)Cl3 + (CH3)3CNH2 → Ti((CH3)3CNH)Cl3 + CH4", "ωB97M-V": 70.8, "PW6B95-D3(BJ)": 61.0, "PBE0-D3(BJ)": 50.3, "r²SCAN-D4": 47.7}, {"member": "Ti(CH3)Cl3 + Al(C2H5)3 → Ti(C2H5)Cl3 + Al(C2H5)2(CH3)", "ωB97M-V": 11.0, "PW6B95-D3(BJ)": -0.1, "PBE0-D3(BJ)": 7.3, "r²SCAN-D4": 10.1}, {"member": "Ti(CH3)Cl3 + Al(N(CH3)2)3 → Ti(N(CH3)2)Cl3 + Al(N(CH3)2)2(CH3)", "note": "Its own record has doubts.", "ωB97M-V": -11.3, "PW6B95-D3(BJ)": -26.9, "PBE0-D3(BJ)": -18.4, "r²SCAN-D4": -10.9}, {"member": "Ti(CH3)Cl3 + AlCl3 → TiCl4 + Al(CH3)Cl2", "note": "Its own record has doubts.", "ωB97M-V": 0.5, "PW6B95-D3(BJ)": -7.9, "PBE0-D3(BJ)": -6.5, "r²SCAN-D4": -2.8}, {"member": "Ti(CH3)Cl3 + AlH(CH3)2 → TiHCl3 + Al(CH3)3", "note": "Its own record has doubts.", "ωB97M-V": -5.7, "PW6B95-D3(BJ)": -16.2, "PBE0-D3(BJ)": -15.4, "r²SCAN-D4": -9.5}, {"member": "Ti(CH3)Cl3 + AlH3 → TiHCl3 + AlH2(CH3)", "note": "Its own record has doubts.", "ωB97M-V": 0.6, "PW6B95-D3(BJ)": -9.2, "PBE0-D3(BJ)": -7.7, "r²SCAN-D4": -2.4}, {"member": "Ti(CH3)Cl3 + BCl3 → TiCl4 + BCl2CH3", "ωB97M-V": 76.2, "PW6B95-D3(BJ)": 63.2, "PBE0-D3(BJ)": 69.2, "r²SCAN-D4": 69.7}, {"member": "Ti(CH3)Cl3 + BH3 → TiHCl3 + BH2CH3", "note": "Its own record has doubts.", "ωB97M-V": 4.1, "PW6B95-D3(BJ)": -0.6, "PBE0-D3(BJ)": -0.4, "r²SCAN-D4": -0.3}, {"member": "Ti(CH3)Cl3 + CH3CH(CH3)OH → Ti(CH3CH(CH3)O)Cl3 + CH4", "ωB97M-V": 34.5, "PW6B95-D3(BJ)": 28.5, "PBE0-D3(BJ)": 18.6, "r²SCAN-D4": 8.0}, {"member": "Ti(CH3)Cl3 + CH3OH → Ti(CH3O)Cl3 + CH4", "ωB97M-V": 39.8, "PW6B95-D3(BJ)": 33.8, "PBE0-D3(BJ)": 24.0, "r²SCAN-D4": 11.4}, {"member": "Ti(CH3)Cl3 + H2O2 → Ti(OOH)Cl3 + CH4", "ωB97M-V": 34.6, "PW6B95-D3(BJ)": 26.4, "PBE0-D3(BJ)": 22.5, "r²SCAN-D4": 1.8}, {"member": "Ti(CH3)Cl3 + HCOOH → Ti(HCOO)Cl3 + CH4", "ωB97M-V": 32.4, "PW6B95-D3(BJ)": 25.4, "PBE0-D3(BJ)": 16.8, "r²SCAN-D4": 1.3}, {"member": "Ti(CH3)Cl3 + HCl → TiCl4 + CH4", "ωB97M-V": 60.5, "PW6B95-D3(BJ)": 50.0, "PBE0-D3(BJ)": 40.2, "r²SCAN-D4": 33.1}, {"member": "Ti(CH3)Cl3 + HI → TiCl3I + CH4", "ωB97M-V": 70.6, "PW6B95-D3(BJ)": 54.5, "PBE0-D3(BJ)": 46.6, "r²SCAN-D4": 44.5}, {"member": "Ti(CH3)Cl3 + HN(CH3)2 → Ti(N(CH3)2)Cl3 + CH4", "ωB97M-V": 59.1, "PW6B95-D3(BJ)": 52.3, "PBE0-D3(BJ)": 38.6, "r²SCAN-D4": 32.7}, {"member": "Ti(CH3)Cl3 + N2H4 → Ti(NH2NH)Cl3 + CH4", "ωB97M-V": 29.0, "PW6B95-D3(BJ)": 19.6, "PBE0-D3(BJ)": 11.3, "r²SCAN-D4": 4.0}, {"member": "Ti(CH3)Cl3 + Si2H6 → Ti(SiH3)Cl3 + SiH3CH3", "note": "Its own record has doubts.", "ωB97M-V": 152.1, "PW6B95-D3(BJ)": 124.0, "PBE0-D3(BJ)": 126.1, "r²SCAN-D4": 135.2}, {"member": "Ti(CH3)Cl3 + Si2H6 → TiHCl3 + CH3SiH2SiH3", "ωB97M-V": 121.4, "PW6B95-D3(BJ)": 99.4, "PBE0-D3(BJ)": 98.4, "r²SCAN-D4": 104.7}, {"member": "Ti(CH3)Cl3 + SiCl4 → TiCl4 + SiCl3CH3", "ωB97M-V": 151.2, "PW6B95-D3(BJ)": 125.2, "PBE0-D3(BJ)": 132.8, "r²SCAN-D4": 137.9}, {"member": "Ti(CH3)Cl3 + SiH(CH3)3 → TiHCl3 + Si(CH3)4", "ωB97M-V": 120.3, "PW6B95-D3(BJ)": 106.1, "PBE0-D3(BJ)": 103.5, "r²SCAN-D4": 109.6}, {"member": "Ti(CH3)Cl3 + SiH2Cl2 → Ti(SiHCl2)Cl3 + CH4", "ωB97M-V": 116.1, "PW6B95-D3(BJ)": 102.8, "PBE0-D3(BJ)": 89.9, "r²SCAN-D4": 97.4}, {"member": "Ti(CH3)Cl3 + SiH2Cl2 → TiCl4 + SiH2ClCH3", "ωB97M-V": 118.9, "PW6B95-D3(BJ)": 91.2, "PBE0-D3(BJ)": 94.1, "r²SCAN-D4": 98.0}, {"member": "Ti(CH3)Cl3 + SiH2Cl2 → TiHCl3 + SiHCl2CH3", "ωB97M-V": 111.8, "PW6B95-D3(BJ)": 87.1, "PBE0-D3(BJ)": 88.1, "r²SCAN-D4": 92.6}, {"member": "Ti(CH3)Cl3 + SiH2I2 → TiCl3I + SiH2ICH3", "ωB97M-V": 118.4, "PW6B95-D3(BJ)": 82.5, "PBE0-D3(BJ)": 88.3, "r²SCAN-D4": 97.6}, {"member": "Ti(CH3)Cl3 + SiH3N(CH3)2 → Ti(N(CH3)2)Cl3 + SiH3CH3", "ωB97M-V": 65.4, "PW6B95-D3(BJ)": 42.3, "PBE0-D3(BJ)": 47.0, "r²SCAN-D4": 51.4}, {"member": "Ti(CH3)Cl3 + SiH4 → Ti(SiH3)Cl3 + CH4", "ωB97M-V": 124.2, "PW6B95-D3(BJ)": 112.8, "PBE0-D3(BJ)": 100.1, "r²SCAN-D4": 107.0}, {"member": "Ti(CH3)Cl3 + SiHCl3 → Ti(SiCl3)Cl3 + CH4", "ωB97M-V": 126.5, "PW6B95-D3(BJ)": 111.0, "PBE0-D3(BJ)": 99.3, "r²SCAN-D4": 105.8}, {"member": "Ti(CH3)Cl3 + Zn(C2H5)2 → Ti(C2H5)Cl3 + Zn(C2H5)(CH3)", "note": "Its own record has doubts.", "ωB97M-V": 20.6, "PW6B95-D3(BJ)": 10.1, "PBE0-D3(BJ)": 15.5, "r²SCAN-D4": 17.0}], "agreement": {"margin": 4.0, "all methods": {"on_each_member's_sign": {"agree": 22, "disagree": 0, "too_close_to_tell": 7}, "on_each_pair's_order": {"agree": 352, "disagree": 14, "too_close_to_tell": 40}}, "PW6B95-D3(BJ) against ωB97M-V": {"on_each_member's_sign": {"agree": 25, "disagree": 0, "too_close_to_tell": 4}, "on_each_pair's_order": {"agree": 376, "disagree": 3, "too_close_to_tell": 27}, "mean_difference": -14.3, "mean_absolute_difference_as_percent_of_the_mean_size": 21.4, "mean_absolute_difference_in_changes_between_members_as_percent_of_their_mean_size": 14.8}, "PBE0-D3(BJ) against ωB97M-V": {"on_each_member's_sign": {"agree": 26, "disagree": 0, "too_close_to_tell": 3}, "on_each_pair's_order": {"agree": 371, "disagree": 2, "too_close_to_tell": 33}, "mean_difference": -16.9, "mean_absolute_difference_as_percent_of_the_mean_size": 25.4, "mean_absolute_difference_in_changes_between_members_as_percent_of_their_mean_size": 15.1}, "r²SCAN-D4 against ωB97M-V": {"on_each_member's_sign": {"agree": 23, "disagree": 0, "too_close_to_tell": 6}, "on_each_pair's_order": {"agree": 363, "disagree": 9, "too_close_to_tell": 34}, "mean_difference": -16.6, "mean_absolute_difference_as_percent_of_the_mean_size": 25.0, "mean_absolute_difference_in_changes_between_members_as_percent_of_their_mean_size": 19.4}}}]}